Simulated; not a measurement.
{"material": "Fm-3m Ag(111) on P-43m Cu₃VS₄(110)", "family": "metals on semiconductors and insulators", "design": {"substrate": "Cu3VS4", "film": "Ag", "fit": 1}, "method": "One abrupt interface between two stoichiometric slabs in vacuum, at 0 K, with the film strained to the substrate. Indices are on the axes of each space group's standard setting. Each crystal was relaxed beforehand in r²SCAN+rVV10 in VASP. The learned potential PET-MAD ranked its faces and endings, and with D3 chose the arrangement, and but for magnetic metals and some other magnets set the film's thinning and inner displacements and each slab's far face, which DFT holds as they are. r²SCAN+rVV10 in our DFT code (PAW, 480 eV, dipole correction) relaxed up to 6 Å on each side of the interface, and the same atoms of each slab alone, for up to three pairs of endings. The values are those of the pair with the highest work of separation less the cost of its two cuts, which is the potential's less what the bare slabs gain in DFT. Band edges are those of the unstrained bulk crystals in HSE06, plus any spin–orbit shift from r²SCAN in VASP, lined up by the atoms' potentials in each slab's middle, and followed to the interface along any field there.", "check_against_measurements": {"summary": "The barriers were compared with published measurements on 249 pairs, whatever face was measured and with a pair's two barriers related by its measured gap, and were 0.45 eV off for electrons and 0.53 for holes (root mean square), with the largest misses on wide gaps. Their differences between two substrates under one metal beat predicting none, though for electrons only narrowly without the gaps of over 5 eV, but those between two metals on one substrate didn't: they were 0.44 eV off against 0.38, though 70% of those measured at 0.2 eV or more had the right sign. The works were compared with those of 62 pairs, mostly from liquid drops on ceramics or glass and then raised by 28% (the median by which the solid metals' calculated surface energies exceed their liquids' measured surface tensions), and were 0.76 J/m² too high on average, most of all on nitrides, SiC and diamond, and their differences were worse than predicting none (1.04 against 0.54 J/m²). The dipole is unchecked. Where two metals' barriers were calculated to differ by 0.65 eV or more, the measured difference was typically a third of that, so a ranking of metals is the calculation's, and may not hold in real contacts. The 25 electron barriers that were calculated at 0.6 eV or less, with 1.5 eV or more for holes, were 0.5 eV too low on average. About a fifth of the library was added after this comparison: most of its magnets, ordered alloys and semimetals, every crystal of over 24 atoms, and those with Pr, Nd or a noble gas. Eleven electron barriers with those metals, seven of them Cr's, were then 0.77 eV off, or 0.43 without Cr on BN, which was 2.2 eV too low. Three more were stopped unfinished.", "properties": {"electron barrier": {"bar": "missed, with an error in a change of substrate of 0.63 eV, against a bar of 0.40 and 1.31 for predicting no change", "least_change_taken_as_resolved": "0.65 eV"}, "hole barrier": {"bar": "missed, with an error in a change of substrate of 0.80 eV, against a bar of 0.40 and 1.71 for predicting no change", "least_change_taken_as_resolved": "0.8 eV"}}, "failed": {"a barrier's change between two metals on one substrate": "an error of 0.44 eV, against a bar of 0.40 and 0.38 for predicting no change", "work of separation": "an error in a change of 1.04 J/m², against a bar of 0.45 and 0.54 for predicting no change"}}, "warnings": ["Nothing tests how far the two crystals would react in time, or whether this interface could be grown. Other faces, endings or oxygen contents can give very different values."], "caution": "Some of these results are doubtful; see the notes after them.", "substrate": {"formula": "Cu3VS4", "space_group": "P-43m", "lattice_lengths_A": [5.342, 5.342, 5.342], "face": "(110)", "cells_in_the_ending": 1, "outer_planes_before_relaxing": "CuS, CuVS₂ at 1.9 Å (the cut goes through a plane of Cu₂S₂, and leaves it partly filled, with CuS)", "on_the_relaxed_bare_face": "each element's outermost atom lies at a depth of 0.0 Å for S, 0.3 Å for Cu and 1.8 Å for V", "hse06_gap_eV": 2.0, "r2scan_rvv10_gap_without_spin_orbit_coupling_eV": 1.19, "spin_orbit_coupling_included": true, "bare_ionisation_energy_eV": 5.3, "bare_electron_affinity_eV": 3.3}, "film": {"formula": "Ag", "space_group": "Fm-3m", "lattice_lengths_A": [4.083, 4.083, 4.083], "face": "(111)", "cells_in_the_ending": 1, "outer_planes_before_relaxing": "Ag, Ag at 2.4 Å", "note": "The lattice lengths are the unstrained crystal's, and the bare levels the strained film's.", "bare_work_function_eV": 4.5}, "fit": "11 cells of Ag(111) on 2 of Cu₃VS₄(110), with [2-31] along [1-10], in 80.7 Å² and 151 atoms; the film is strained by +4.1% and −2.4% in the plane and −0.4% along its normal", "values": {"electron_barrier_eV": 1.01, "hole_barrier_eV": 0.99, "work_of_separation_J_per_m2": 1.02, "shortest_distance_across_A": 2.53, "interface_dipole_eV": 0.19}, "standard_errors": {}, "definitions": {"electron_barrier_eV": "The substrate's conduction edge less the Fermi level.", "hole_barrier_eV": "The Fermi level less the substrate's valence edge.", "work_of_separation_J_per_m2": "The energy to part the interface into two relaxed slabs, with the film still strained.", "shortest_distance_across_A": "The shortest distance between an atom of the substrate and one of the film.", "interface_dipole_eV": "How far joining raises the film's levels against the substrate's, from where a common vacuum level puts them."}, "search": ["the learned potential PET-MAD, with D3's dispersion, relaxed 32 placings, and has a work of separation of 1.04 J/m² for this one", "Cu₃VS₄ ends, before relaxing and in one cell of its face, in CuS, CuVS₂ at 1.9 Å (the cut goes through a plane of Cu₂S₂, and leaves it partly filled, with CuS)"], "other_endings": [], "bonding": "shortest distance across 2.53 Å (Ag–Cu, the film's atom first); contacts within 1.17 times their covalent radii and 0.7 Å of both atoms' shortest: Ag–Cu 7.4 per nm² at 2.53–2.70 Å, Ag–S 6.2 per nm² at 2.58–2.80 Å", "structure": {"cell_A": [[0.0, 7.555, 0.0], [-10.684, 0.0, 0.0], [0.0, 0.0, 48.0]], "symbols": "Cu S Cu V S S S Cu Cu S Cu V S S S Cu Cu S Cu V S S S Cu Cu S Cu V S S S Cu Cu S Cu V S S S Cu Cu S Cu V S S S Cu Cu S Cu V S S S Cu Cu S Cu V S S S Cu Cu S Cu V S S S Cu Cu S Cu V S S S Cu Cu S Cu V S S S Cu Cu S Cu V S S S Cu Ag Ag Ag Ag Ag Ag Ag Ag Ag Ag Ag Ag Ag Ag Ag Ag Ag Ag Ag Ag Ag Ag Ag Ag Ag Ag Ag Ag Ag Ag Ag Ag Ag Ag Ag Ag Ag Ag Ag Ag Ag Ag Ag Ag Ag Ag Ag Ag Ag Ag Ag Ag Ag Ag Ag", "substrate_atoms": 96, "positions_from_the_learned_potential_A": [[-2.44, 1.99, 7.44], [-1.39, 0.12, 7.07], [-5.34, 0.02, 8.88], [-2.67, 7.54, 8.88], [-3.98, 1.86, 8.97], [-3.92, 5.79, 8.85], [-1.4, 7.52, 10.69], [-2.71, 5.66, 10.77], [-2.65, 1.87, 10.81], [-1.4, 3.78, 10.89], [-5.34, 3.78, 12.69], [-2.67, 3.78, 12.69], [-3.95, 5.58, 12.69], [-3.95, 1.98, 12.69], [-1.4, 3.78, 14.49], [-2.67, 1.89, 14.58], [-2.67, 5.67, 14.58], [-1.4, 0.0, 14.66], [-5.34, 0.0, 16.47], [-2.67, 0.0, 16.47], [-3.95, 1.8, 16.47], [-3.95, 5.75, 16.47], [-1.4, 0.0, 18.27], [-2.67, 5.67, 18.36], [-2.67, 1.89, 18.36], [-1.4, 3.78, 18.44], [-5.34, 3.78, 20.24], [-2.67, 3.78, 20.24], [-3.95, 5.58, 20.24], [-3.95, 1.98, 20.24], [-1.4, 3.78, 22.05], [-2.67, 1.89, 22.13], [-2.67, 5.67, 22.13], [-1.4, 0.0, 22.22], [-5.34, 0.0, 24.02], [-2.67, 0.0, 24.02], [-3.94, 1.81, 24.03], [-3.94, 5.75, 24.01], [-1.38, 7.55, 25.82], [-2.63, 5.65, 25.87], [-2.65, 1.88, 25.92], [-1.35, 3.77, 25.99], [-5.28, 3.69, 27.59], [-2.65, 3.79, 27.76], [-3.99, 5.58, 27.69], [-3.82, 1.98, 27.86], [-1.39, 3.96, 29.58], [-2.97, 5.67, 29.63], [-7.78, 1.99, 7.44], [-6.73, 0.12, 7.07], [-0.0, 0.02, 8.88], [-8.02, 7.54, 8.88], [-9.32, 1.86, 8.97], [-9.26, 5.79, 8.85], [-6.74, 7.52, 10.69], [-8.06, 5.66, 10.77], [-7.99, 1.87, 10.81], [-6.74, 3.78, 10.89], [0.0, 3.78, 12.69], [-8.01, 3.78, 12.69], [-9.29, 5.58, 12.69], [-9.29, 1.98, 12.69], [-6.74, 3.78, 14.49], [-8.01, 1.89, 14.58], [-8.01, 5.67, 14.58], [-6.74, 0.0, 14.66], [0.0, 0.0, 16.47], [-8.01, 0.0, 16.47], [-9.29, 1.8, 16.47], [-9.29, 5.75, 16.47], [-6.74, 0.0, 18.27], [-8.01, 5.67, 18.36], [-8.01, 1.89, 18.36], [-6.74, 3.78, 18.44], [0.0, 3.78, 20.24], [-8.01, 3.78, 20.24], [-9.29, 5.58, 20.24], [-9.29, 1.98, 20.24], [-6.74, 3.78, 22.05], [-8.01, 1.89, 22.13], [-8.01, 5.67, 22.13], [-6.74, 0.0, 22.22], [-10.68, 7.53, 24.01], [-8.01, 7.55, 24.02], [-9.3, 1.79, 24.02], [-9.28, 5.74, 24.03], [-6.74, 7.55, 25.83], [-8.0, 5.65, 25.91], [-8.1, 1.84, 25.95], [-6.79, 3.72, 25.93], [-10.63, 3.79, 27.78], [-7.97, 3.73, 27.79], [-9.2, 5.59, 27.86], [-9.24, 1.99, 27.93], [-6.56, 3.72, 29.49], [-7.88, 5.62, 29.64], [-6.3, 5.04, 40.93], [-6.6, 6.71, 38.59], [-4.96, 6.34, 36.27], [-6.22, 5.28, 33.98], [-6.58, 6.97, 31.54], [-4.36, 2.98, 40.93], [-4.66, 4.65, 38.59], [-3.02, 4.28, 36.27], [-4.31, 3.2, 33.9], [-4.62, 4.95, 31.63], [-5.33, 0.23, 40.93], [-5.63, 1.9, 38.59], [-3.99, 1.53, 36.27], [-5.26, 0.46, 33.88], [-5.58, 2.11, 31.55], [-1.44, 3.66, 40.93], [-1.74, 5.34, 38.59], [-0.11, 4.96, 36.27], [-1.4, 3.88, 33.95], [-1.61, 5.69, 31.76], [-2.41, 0.92, 40.93], [-2.72, 2.59, 38.59], [-1.08, 2.22, 36.27], [-2.38, 1.14, 33.89], [-2.74, 2.8, 31.57], [-3.39, 5.72, 40.93], [-3.69, 7.4, 38.59], [-2.05, 7.02, 36.27], [-3.34, 5.96, 33.96], [-3.64, 0.06, 31.42], [-9.21, 4.35, 40.93], [-9.52, 6.02, 38.59], [-7.88, 5.65, 36.27], [-9.19, 4.59, 33.98], [-9.46, 6.33, 31.62], [-10.18, 1.6, 40.93], [-10.49, 3.28, 38.59], [-8.85, 2.9, 36.27], [-10.11, 1.84, 33.89], [-10.38, 3.54, 31.62], [-0.47, 6.41, 40.93], [-0.77, 0.53, 38.59], [-9.82, 0.16, 36.27], [-0.39, 6.69, 33.99], [-0.73, 0.81, 31.55], [-7.27, 2.29, 40.93], [-7.57, 3.96, 38.59], [-5.93, 3.59, 36.27], [-7.22, 2.5, 33.95], [-7.58, 4.19, 31.8], [-8.24, 7.1, 40.93], [-8.54, 1.22, 38.59], [-6.91, 0.84, 36.27], [-8.16, 7.34, 33.95], [-8.52, 1.43, 31.48]], "relaxed_positions_A": [[-2.44, 1.99, 7.44], [-1.39, 0.12, 7.07], [-5.34, 0.02, 8.88], [-2.67, 7.54, 8.88], [-3.98, 1.86, 8.97], [-3.92, 5.79, 8.85], [-1.4, 7.52, 10.69], [-2.71, 5.66, 10.77], [-2.65, 1.87, 10.81], [-1.4, 3.78, 10.89], [-5.34, 3.78, 12.69], [-2.67, 3.78, 12.69], [-3.95, 5.58, 12.69], [-3.95, 1.98, 12.69], [-1.4, 3.78, 14.49], [-2.67, 1.89, 14.58], [-2.67, 5.67, 14.58], [-1.4, 0.0, 14.66], [-5.34, 0.0, 16.47], [-2.67, 0.0, 16.47], [-3.95, 1.8, 16.47], [-3.95, 5.75, 16.47], [-1.4, 0.0, 18.27], [-2.67, 5.67, 18.36], [-2.67, 1.89, 18.36], [-1.4, 3.78, 18.44], [-5.34, 3.78, 20.24], [-2.67, 3.78, 20.24], [-3.95, 5.58, 20.24], [-3.95, 1.98, 20.24], [-1.4, 3.78, 22.05], [-2.67, 1.89, 22.13], [-2.67, 5.67, 22.13], [-1.4, 0.0, 22.22], [-5.34, 0.01, 24.02], [-2.67, 0.0, 24.02], [-3.93, 1.81, 24.03], [-3.94, 5.76, 24.01], [-1.38, 7.55, 25.81], [-2.63, 5.65, 25.87], [-2.64, 1.88, 25.92], [-1.34, 3.78, 25.99], [-5.29, 3.69, 27.61], [-2.65, 3.79, 27.77], [-3.99, 5.58, 27.69], [-3.83, 1.98, 27.84], [-1.41, 3.98, 29.58], [-2.98, 5.71, 29.63], [-7.78, 1.99, 7.44], [-6.73, 0.12, 7.07], [0.0, 0.02, 8.88], [-8.02, 7.54, 8.88], [-9.32, 1.86, 8.97], [-9.26, 5.79, 8.85], [-6.74, 7.52, 10.69], [-8.06, 5.66, 10.77], [-7.99, 1.87, 10.81], [-6.74, 3.78, 10.89], [0.0, 3.78, 12.69], [-8.01, 3.78, 12.69], [-9.29, 5.58, 12.69], [-9.29, 1.98, 12.69], [-6.74, 3.78, 14.49], [-8.01, 1.89, 14.58], [-8.01, 5.67, 14.58], [-6.74, 0.0, 14.66], [0.0, 0.0, 16.47], [-8.01, 0.0, 16.47], [-9.29, 1.8, 16.47], [-9.29, 5.75, 16.47], [-6.74, 0.0, 18.27], [-8.01, 5.67, 18.36], [-8.01, 1.89, 18.36], [-6.74, 3.78, 18.44], [0.0, 3.78, 20.24], [-8.01, 3.78, 20.24], [-9.29, 5.58, 20.24], [-9.29, 1.98, 20.24], [-6.74, 3.78, 22.05], [-8.01, 1.89, 22.13], [-8.01, 5.67, 22.13], [-6.74, 0.0, 22.22], [-10.68, 7.53, 24.01], [-8.01, 7.54, 24.02], [-9.3, 1.78, 24.02], [-9.28, 5.74, 24.03], [-6.74, 7.54, 25.82], [-8.0, 5.65, 25.91], [-8.09, 1.84, 25.94], [-6.78, 3.72, 25.92], [-10.63, 3.8, 27.8], [-7.97, 3.72, 27.78], [-9.19, 5.59, 27.87], [-9.25, 1.99, 27.89], [-6.58, 3.72, 29.49], [-7.87, 5.63, 29.65], [-6.3, 5.01, 40.92], [-6.6, 6.68, 38.58], [-4.96, 6.31, 36.26], [-6.22, 5.28, 33.98], [-6.59, 6.97, 31.54], [-4.36, 2.95, 40.92], [-4.66, 4.62, 38.58], [-3.02, 4.25, 36.26], [-4.32, 3.21, 33.89], [-4.6, 4.97, 31.62], [-5.33, 0.2, 40.92], [-5.63, 1.87, 38.58], [-3.99, 1.5, 36.26], [-5.26, 0.46, 33.88], [-5.58, 2.12, 31.56], [-1.44, 3.63, 40.92], [-1.74, 5.31, 38.58], [-0.11, 4.93, 36.26], [-1.4, 3.89, 33.94], [-1.63, 5.7, 31.77], [-2.41, 0.89, 40.92], [-2.72, 2.56, 38.58], [-1.08, 2.19, 36.26], [-2.38, 1.15, 33.89], [-2.75, 2.8, 31.57], [-3.38, 5.69, 40.92], [-3.69, 7.37, 38.58], [-2.05, 6.99, 36.26], [-3.34, 5.97, 33.97], [-3.64, 0.07, 31.41], [-9.21, 4.32, 40.92], [-9.51, 6.0, 38.58], [-7.88, 5.62, 36.26], [-9.2, 4.6, 33.98], [-9.46, 6.34, 31.59], [-10.18, 1.57, 40.92], [-10.49, 3.25, 38.58], [-8.85, 2.87, 36.26], [-10.12, 1.84, 33.9], [-10.39, 3.53, 31.63], [-0.47, 6.38, 40.92], [-0.77, 0.5, 38.58], [-9.82, 0.13, 36.26], [-0.39, 6.69, 33.98], [-0.72, 0.82, 31.57], [-7.27, 2.26, 40.92], [-7.57, 3.94, 38.58], [-5.93, 3.56, 36.26], [-7.22, 2.49, 33.95], [-7.59, 4.21, 31.81], [-8.24, 7.07, 40.92], [-8.54, 1.19, 38.58], [-6.91, 0.81, 36.26], [-8.16, 7.34, 33.94], [-8.52, 1.44, 31.52]], "largest_force_eV_per_A": 0.02}, "notes_on_the_results": {"known_limit": "Against measurements of liquid metals on crystals with a gap, this method's works of separation did worse than predicting no change. They are those of ideal, clean faces, and can be many times the measured ones, above all on diamond, SiC and nitrides. ", "warnings": ["Cu₃VS₄'s bare levels, and so the dipole, are those of its partly filled plane, and may be far from a real surface's. So may the line-up, where the crystals hardly bond."]}, "run_times": ["structure search with the learned potential PET-MAD and D3 (151 atoms): 171 s on 16 vCPUs (AMD EPYC).", "r²SCAN+rVV10 potentials and edges of a bulk crystal in our DFT code (8 atoms): 8 s on 16 vCPUs (AMD EPYC).", "HSE06 band edges of a bulk crystal in our DFT code (8 atoms): 13 s on 16 vCPUs (AMD EPYC).", "r²SCAN+rVV10 relaxation of a slab in our DFT code, 3 runs (55 to 151 atoms): 23 to 276 s each on 16 vCPUs (AMD EPYC).", "r²SCAN+rVV10 single point of a slab in our DFT code (151 atoms): 349 s on 60 vCPUs (AMD EPYC).", "r²SCAN+rVV10 single point of a slab in our DFT code, 2 runs (55 to 96 atoms): 72 to 146 s each on 16 vCPUs (AMD EPYC)."]}